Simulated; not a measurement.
{"formula": "Na5CmO5", "space_group": "C2/m", "property": "magnetic ordering temperature, exchange couplings and magnons", "method": {"name": "r²SCAN linear response, with a classical Monte Carlo", "program": "The DFT code and UppASD 6.0.2", "known_error": "Our tests had too few crystals with such spins to give its error, but a weak ferromagnet's temperature can be over ten times too high."}, "notes": ["These values belong to the calculated collinear order, which may well not be the real one, and another order would have others.", "The spins are turned slightly, with all the electrons free to relax, and the energy is mapped on E = −Σ J e·e over pairs of unit vectors, so a positive J favours parallel spins.", "The response is on a k-mesh of 576 points, with 122 empty bands and a smearing of 0.1 eV.", "The Curie–Weiss temperature is much rougher than an ordering temperature, and can have the wrong sign where couplings compete.", "An element's sites are numbered as they come in the structure.", "The remaining notes are on the crystal's structure and ground state.", "Nearly all the compounds of Cm from which the hull is built are copies of like elements' compounds, so a missing competing phase is likelier than usual.", "A partly filled 5f shell has several states in r²SCAN, and a calculation can end in one that is up to 0.1 eV per atom above the lowest, with another gap and another ranking of the magnetic orders.", "The ground state's moments on curium are the spins alone, without the orbital moments that spin–orbit coupling brings. The real moments on curium, and their order, may be quite different, or they may vanish.", "r²SCAN can choose the wrong magnetic order in a metal."], "caution": "Some of these results are doubtful; see the notes after them.", "structure": {"cell": {"a": 10.786, "b": 4.65, "c": 6.524, "beta": 108.7}, "sites": [["Na", "2a", 0, 0, 0], ["Na", "4i", 0.3048, 0, 0.1746], ["Na", "4i", 0.3232, 0, 0.644], ["Cm", "2c", 0, 0, 0.5], ["O", "2d", 0, 0.5, 0.5], ["O", "4i", 0.1392, 0, 0.3381], ["O", "4i", 0.1522, 0, 0.8079]], "relaxed_in": "r²SCAN", "starting_structure": "a guess, made by putting other elements into another crystal's structure, with its cell estimated from like compounds, by learned potentials and a fit to DFT's volumes"}, "values": {"curie_temperature_K": null}, "ground_state": {"method": "r²SCAN", "program": "dft", "energy_above_hull_meV_per_atom": 0, "magnetic_order": "ferromagnetic"}, "notes_on_the_results": {"notes": ["Because of the f moments of Cm, none of the figures below is given as a value.", "An oxide or a halide without a gap is often a false metal, whose couplings can be far from the real crystal's.", "In this calculation it is a metal. Its spins are Cm 5.00 μB, with what they induce around them. The moments on O2 (0.16 μB) and O3 (0.17 μB) count as induced, and not as spins. Spin–orbit coupling is left out, and the functional describes the f moments of Cm badly, so what follows may be far from the truth.", "The chief couplings in meV, each with the first atom's number of such neighbours: Cm–Cm +13.3 (2 at 4.65 Å), +1.0 (4 at 5.87 Å), +2.4 (2 at 6.52 Å), +2.4 (4 at 7.38 Å), +3.1 (2 at 9.30 Å).", "All of one atom's couplings add up to: Cm +50.1 meV. The model fades them out between 7 and 14 Å, and each sum is of the faded ones, though the chief couplings are given whole.", "In the model this order is stable against every small turn, so no spiral, canting or other order lies lower.", "In a classical Monte Carlo (UppASD) it orders at 139 K, against 194 K in mean field. The Curie–Weiss temperature is +194 K.", "Magnons, by UppASD's linear spin-wave theory without anisotropy: their band is 31 meV wide, and the stiffness D of ħω = Dq² is 102 meV Å², the geometric mean of three principal values that run from 41 to 210. That is an exchange stiffness A of 1.3 pJ/m. The higher magnons would be broadened by the electrons' spin flips.", "The remaining notes are on the crystal's structure and ground state.", "The gap depends on the magnetic order: on the k-points of the final runs in r²SCAN, an order with opposed spins at +6.4 meV per Cm has a gap of about 0.5 eV, where the given order has none.", "r²SCAN puts the filled 5f levels of curium too high and the empty ones too low, which can close a gap, and then makes its magnetic order unreliable. Such salts are usually insulators, so the real crystal may well have a gap."]}, "run_times": {"this_property": ["r²SCAN single point (11 atoms, 108 k-points, spin-polarised, light settings): 42 s on 4 vCPUs (Intel Xeon).", "r²SCAN single point with exchange couplings (11 atoms, 576 k-points, spin-polarised): 24 min on 16 vCPUs (Intel Xeon).", "UppASD, classical Heisenberg Monte Carlo temperature scan with the model's ground state and spin waves (1 spin and 35 couplings per cell, supercells of some thousands of spins): 18 s on 16 vCPUs (Intel Xeon).", "Together these used 6.5 vCPU-hours."]}}